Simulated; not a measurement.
{"series": "added HX (5.8 per nm², or 7/9 for each (1×1) cell of the unreconstructed face), on bare hexagonal La₂O₃(0001)", "what_changes": "the halogen X", "about": "These values are gathered from the members' own records, and the series may have further members that aren't given here. A pair of members is compared in the methods that have both. The methods disagree on it if two put it in opposite orders, each by more than any stated margin, and it's otherwise too close to tell if one is within that margin. Signs are counted likewise. A percentage is null where the mean size is within the margin. Agreement between methods doesn't show that they're right.", "quantities": [{"quantity": "the mean energy of HX(g) → HX(surface, split or whole), in eV", "methods_and_checks": ["r²SCAN+rVV10, on the lowest structures that a search on learned potentials and DFT's relaxations found. A mean or a change counts from the starting surface. RPBE, rev-vdW-DF2 and HSE06 are single points on the r²SCAN+rVV10 structures and lattice, and of those only rev-vdW-DF2 has dispersion. The cell keeps the untreated lattice, so a modified layer can be strained. Energies have no zero-point, thermal or spin–orbit terms, and none is a barrier. These values haven't been checked against measurements."], "members": [{"member": "F", "note": "Back bonds broken in the cell: 40. Added atoms that lie beneath a neighbour, other than H on N, O or a halogen: 7. Atoms other than H, N, O, S and halogens that lie over 1.2 Å from the starting places that they best match: 9 La (up to 2.4 Å). With so many moved, another matching of the atoms could give far fewer broken and new bonds. Still whole: 0 of the 7 HF. New bonds among the surface's own atoms: 22 La–O.", "r²SCAN+rVV10": -2.57, "RPBE": -2.03, "rev-vdW-DF2": -2.33, "HSE06": -2.46}, {"member": "Cl", "note": "Back bonds broken in the cell: 30. Added atoms that lie beneath a neighbour, other than H on N, O or a halogen: 2. Atoms other than H, N, O, S and halogens that lie over 1.2 Å from the starting places that they best match: 9 La (up to 3.6 Å; 2 lifted by over 1.5 Å, and at most 3.0). With so many moved, another matching of the atoms could give far fewer broken and new bonds. Still whole: 0 of the 7 HCl. New bonds among the surface's own atoms: 12 La–O.", "r²SCAN+rVV10": -2.27, "RPBE": -1.76, "rev-vdW-DF2": -2.05, "HSE06": -2.21}, {"member": "Br", "note": "Back bonds broken in the cell: 29. Added atoms that lie beneath a neighbour, other than H on N, O or a halogen: 1. Atoms other than H, N, O, S and halogens that lie over 1.2 Å from the starting places that they best match: 9 La (up to 3.6 Å; 2 lifted by over 1.5 Å, and at most 3.1). With so many moved, another matching of the atoms could give far fewer broken and new bonds. Still whole: 0 of the 7 HBr. New bonds among the surface's own atoms: 10 La–O.", "r²SCAN+rVV10": -2.34, "RPBE": -1.74, "rev-vdW-DF2": -2.08, "HSE06": -2.25}], "agreement": {"margin": 0.03, "all methods": {"on_each_member's_sign": {"agree": 3, "disagree": 0}, "on_each_pair's_order": {"agree": 2, "disagree": 0, "too_close_to_tell": 1}}, "RPBE against r²SCAN+rVV10": {"on_each_member's_sign": {"agree": 3, "disagree": 0}, "on_each_pair's_order": {"agree": 2, "disagree": 0, "too_close_to_tell": 1}, "mean_difference": 0.55, "mean_absolute_difference_as_percent_of_the_mean_size": 23.0, "mean_absolute_difference_in_changes_between_members_as_percent_of_their_mean_size": 30.0}, "rev-vdW-DF2 against r²SCAN+rVV10": {"on_each_member's_sign": {"agree": 3, "disagree": 0}, "on_each_pair's_order": {"agree": 2, "disagree": 0, "too_close_to_tell": 1}, "mean_difference": 0.24, "mean_absolute_difference_as_percent_of_the_mean_size": 10.0, "mean_absolute_difference_in_changes_between_members_as_percent_of_their_mean_size": 13.3}, "HSE06 against r²SCAN+rVV10": {"on_each_member's_sign": {"agree": 3, "disagree": 0}, "on_each_pair's_order": {"agree": 3, "disagree": 0}, "mean_difference": 0.0867, "mean_absolute_difference_as_percent_of_the_mean_size": 3.6, "mean_absolute_difference_in_changes_between_members_as_percent_of_their_mean_size": 16.7}}}, {"quantity": "the rise of the vacuum level over the slab's inside, in eV", "methods_and_checks": ["r²SCAN+rVV10, on the lowest structures that a search on learned potentials and DFT's relaxations found. A mean or a change counts from the starting surface. RPBE, rev-vdW-DF2 and HSE06 are single points on the r²SCAN+rVV10 structures and lattice, and of those only rev-vdW-DF2 has dispersion. The cell keeps the untreated lattice, so a modified layer can be strained. Energies have no zero-point, thermal or spin–orbit terms, and none is a barrier. These values haven't been checked against measurements. A rebuilt layer's shift of levels depends on the structure that its search ended in, which all the methods share. In 76 such layers a second search moved it by a mean 22% (0.24 eV) in r²SCAN+rVV10, and by up to 2 eV, with a change of sign. It moved 78 plain overlayers' shifts by a mean 4%, and seven of those by 0.05 to 0.5 eV."], "members": [{"member": "F", "r²SCAN+rVV10": -1.49, "RPBE": -1.36, "rev-vdW-DF2": -1.48, "HSE06": -1.53}, {"member": "Cl", "r²SCAN+rVV10": 0.06, "RPBE": 0.17, "rev-vdW-DF2": 0.04, "HSE06": 0.01}, {"member": "Br", "r²SCAN+rVV10": 0.29, "RPBE": 0.38, "rev-vdW-DF2": 0.24, "HSE06": 0.24}], "agreement": {"margin": 0.03, "all methods": {"on_each_member's_sign": {"agree": 2, "disagree": 0, "too_close_to_tell": 1}, "on_each_pair's_order": {"agree": 3, "disagree": 0}}, "RPBE against r²SCAN+rVV10": {"on_each_member's_sign": {"agree": 3, "disagree": 0}, "on_each_pair's_order": {"agree": 3, "disagree": 0}, "mean_difference": 0.11, "mean_absolute_difference_as_percent_of_the_mean_size": 17.9, "mean_absolute_difference_in_changes_between_members_as_percent_of_their_mean_size": 2.2}, "rev-vdW-DF2 against r²SCAN+rVV10": {"on_each_member's_sign": {"agree": 3, "disagree": 0}, "on_each_pair's_order": {"agree": 3, "disagree": 0}, "mean_difference": -0.02, "mean_absolute_difference_as_percent_of_the_mean_size": 4.3, "mean_absolute_difference_in_changes_between_members_as_percent_of_their_mean_size": 3.4}, "HSE06 against r²SCAN+rVV10": {"on_each_member's_sign": {"agree": 2, "disagree": 0, "too_close_to_tell": 1}, "on_each_pair's_order": {"agree": 3, "disagree": 0}, "mean_difference": -0.0467, "mean_absolute_difference_as_percent_of_the_mean_size": 7.6, "mean_absolute_difference_in_changes_between_members_as_percent_of_their_mean_size": 0.6}}}, {"quantity": "the energy to take off LaX₃(g), in eV", "methods_and_checks": ["r²SCAN+rVV10. Each value is one local removal from the lowest structure that a search found, with ligands from within 5 Å. What stays behind was only relaxed, so a value is an upper bound, and can jump by several eV between members with the atom that was within reach and how well its hole heals. All the methods share those structures, so their agreement doesn't make such a jump a trend in etching. None has been checked against a measurement. RPBE, rev-vdW-DF2 and HSE06 are single points on the r²SCAN+rVV10 structures and lattice, and of those only rev-vdW-DF2 has dispersion. The cell keeps the untreated lattice, so a modified layer can be strained. Energies have no zero-point, thermal or spin–orbit terms, and none is a barrier."], "members": [{"member": "F", "note": "Bonds cut: 6 La–O and 11 La–F. It had 1 of its 3 ligands, and took 2 from other atoms.", "r²SCAN+rVV10": 8.54, "RPBE": 4.89, "rev-vdW-DF2": 7.51, "HSE06": 6.97}, {"member": "Cl", "note": "Bonds cut: 3 La–O and 7 La–Cl. It had 3 of its 3 ligands already. With the rest in its lowest known form it would be 6.17 eV in r²SCAN+rVV10.", "r²SCAN+rVV10": 7.52, "RPBE": 4.22, "rev-vdW-DF2": 6.82, "HSE06": 5.92}, {"member": "Br", "note": "Bonds cut: 3 La–O and 5 La–Br. It had 2 of its 3 ligands, and took 1 from other atoms. With the rest in its lowest known form it would be 6.41 eV in r²SCAN+rVV10.", "r²SCAN+rVV10": 7.71, "RPBE": 4.34, "rev-vdW-DF2": 7.0, "HSE06": 6.13}], "agreement": {"margin": 0.03, "all methods": {"on_each_member's_sign": {"agree": 3, "disagree": 0}, "on_each_pair's_order": {"agree": 3, "disagree": 0}}, "RPBE against r²SCAN+rVV10": {"on_each_member's_sign": {"agree": 3, "disagree": 0}, "on_each_pair's_order": {"agree": 3, "disagree": 0}, "mean_difference": -3.44, "mean_absolute_difference_as_percent_of_the_mean_size": 43.4, "mean_absolute_difference_in_changes_between_members_as_percent_of_their_mean_size": 34.3}, "rev-vdW-DF2 against r²SCAN+rVV10": {"on_each_member's_sign": {"agree": 3, "disagree": 0}, "on_each_pair's_order": {"agree": 3, "disagree": 0}, "mean_difference": -0.813, "mean_absolute_difference_as_percent_of_the_mean_size": 10.3, "mean_absolute_difference_in_changes_between_members_as_percent_of_their_mean_size": 32.4}, "HSE06 against r²SCAN+rVV10": {"on_each_member's_sign": {"agree": 3, "disagree": 0}, "on_each_pair's_order": {"agree": 3, "disagree": 0}, "mean_difference": -1.58, "mean_absolute_difference_as_percent_of_the_mean_size": 20.0, "mean_absolute_difference_in_changes_between_members_as_percent_of_their_mean_size": 2.9}}}, {"quantity": "the energy to take off H₂O(g), in eV", "methods_and_checks": ["r²SCAN+rVV10. Each value is one local removal from the lowest structure that a search found, with ligands from within 5 Å. What stays behind was only relaxed, so a value is an upper bound, and can jump by several eV between members with the atom that was within reach and how well its hole heals. All the methods share those structures, so their agreement doesn't make such a jump a trend in etching. None has been checked against a measurement. RPBE, rev-vdW-DF2 and HSE06 are single points on the r²SCAN+rVV10 structures and lattice, and of those only rev-vdW-DF2 has dispersion. The cell keeps the untreated lattice, so a modified layer can be strained. Energies have no zero-point, thermal or spin–orbit terms, and none is a barrier."], "members": [{"member": "F", "note": "Bonds cut: 4 La–O and 2 O–H. It had none of its 2 ligands, and took 2 from other atoms.", "r²SCAN+rVV10": 2.52, "RPBE": 1.51, "rev-vdW-DF2": 2.23, "HSE06": 2.13}, {"member": "Cl", "note": "Bonds cut: 2 La–O and 1 O–H. It had 1 of its 2 ligands, and took 1 from other atoms.", "r²SCAN+rVV10": 1.39, "RPBE": 0.7, "rev-vdW-DF2": 1.22, "HSE06": 1.13}, {"member": "Br", "note": "Bonds cut: 2 La–O and 1 O–H. It had 1 of its 2 ligands, and took 1 from other atoms.", "r²SCAN+rVV10": 1.38, "RPBE": 0.68, "rev-vdW-DF2": 1.21, "HSE06": 1.11}], "agreement": {"margin": 0.03, "all methods": {"on_each_member's_sign": {"agree": 3, "disagree": 0}, "on_each_pair's_order": {"agree": 2, "disagree": 0, "too_close_to_tell": 1}}, "RPBE against r²SCAN+rVV10": {"on_each_member's_sign": {"agree": 3, "disagree": 0}, "on_each_pair's_order": {"agree": 2, "disagree": 0, "too_close_to_tell": 1}, "mean_difference": -0.8, "mean_absolute_difference_as_percent_of_the_mean_size": 45.4, "mean_absolute_difference_in_changes_between_members_as_percent_of_their_mean_size": 28.1}, "rev-vdW-DF2 against r²SCAN+rVV10": {"on_each_member's_sign": {"agree": 3, "disagree": 0}, "on_each_pair's_order": {"agree": 2, "disagree": 0, "too_close_to_tell": 1}, "mean_difference": -0.21, "mean_absolute_difference_as_percent_of_the_mean_size": 11.9, "mean_absolute_difference_in_changes_between_members_as_percent_of_their_mean_size": 10.5}, "HSE06 against r²SCAN+rVV10": {"on_each_member's_sign": {"agree": 3, "disagree": 0}, "on_each_pair's_order": {"agree": 2, "disagree": 0, "too_close_to_tell": 1}, "mean_difference": -0.307, "mean_absolute_difference_as_percent_of_the_mean_size": 17.4, "mean_absolute_difference_in_changes_between_members_as_percent_of_their_mean_size": 11.4}}}]}